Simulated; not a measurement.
{"formula": "Tl2VTe3O12", "space_group": "R-3m", "property": "Bader charges", "method": {"name": "r²SCAN, with Bader's analysis of the density", "program": "our DFT code", "known_error": "In our tests on over 100 crystals, our DFT code's and VASP's mean charges of an element differed by 0.01 e in the median, and by about 0.3 e at most, in perchlorates, where our DFT code's match a calculation with all the electrons."}, "notes": ["Sites are numbered by element in the order of the structure's list, and are given only where an element's atoms differ by 0.05 e or more.", "A Bader charge is not an oxidation state: in a salt it's usually smaller, and in an alloy it also counts how the atoms share the space.", "Our own script averages the atoms' charges, and gives any maximum of the density on a bond between two like atoms of a non-metal or metalloid to those atoms.", "The values leave out spin–orbit coupling.", "The remaining notes are on the crystal's structure and ground state.", "r²SCAN can choose the wrong magnetic order, or give one to a crystal that really has none."], "caution": "The crystal's structure or ground state is in some doubt; see the notes after the results.", "values": {"mean_charges_e": {"Tl": 0.88, "V": 2.28, "Te": 3.48, "O": -1.21}, "charges_of_unlike_sites_e": {"O1": -1.17, "O2": -1.24}, "mean_basin_volumes_Å3": {"Tl": 30.4, "V": 6.7, "Te": 8.5, "O": 13.5}}, "structure": {"cell": {"a": 7.181, "c": 17.149}, "sites": [["Tl", "6c", 0, 0, 0.3648], ["V", "3a", 0, 0, 0], ["Te", "9d", 0.5, 0, 0.5], ["O", "18h", 0.1288, 0.8712, 0.9396], ["O", "18h", 0.131, 0.869, 0.1933]], "relaxed_in": "r²SCAN", "starting_structure": "a guess, made by putting other elements into another crystal's structure, and relaxing or resizing it with learned potentials"}, "ground_state": {"method": "r²SCAN", "program": "our DFT code", "energy_above_hull_meV_per_atom": 2, "magnetic_order": "antiferromagnetic"}, "notes_on_the_results": {"notes": ["The remaining notes are on the crystal's structure and ground state.", "The ground state's band edges weren't searched for again with spin–orbit coupling, so its gap with that may be too wide.", "Without a U, the gap in r²SCAN of a compound with moments on an open d shell can be several times too narrow."]}, "run_times": {"this_property": ["Our DFT code, r²SCAN single point with Bader charges (36 atoms, 98 k-points, spin-polarised): 34 s on 16 vCPUs (Intel Xeon)."]}}